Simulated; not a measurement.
{"property": "energy of slip along a plane", "host": "TiSi2", "host_structure": "C49", "slip": "slip by [1 0 0] on (0 1 0)", "series": ["The slip by [1 0 0] on (0 1 0) in C49 crystals", "Slip in C49 TiSi2"], "definition": "It's the generalised stacking-fault energy: the excess over the perfect crystal, for each unit of area, as the crystal above a plane slips on that below. Its highest value is the unstable fault energy, and isn't a dislocation's Peierls barrier. On the straight path the atoms and the cell relax only along the normal. Its second half mirrors its first. On the free path they also relax sideways, at right angles to the vector. No atom relaxes along the vector, and the plane keeps its smallest cell, so a lower route may exist. This slip was chosen for its wide gap and short vector, and needn't be one that the crystal uses. Where the plane has unlike gaps between its layers of atoms, the curve is for one of them, which the structure shows.", "method": "r²SCAN, with plane waves and PAW, in a leaning periodic cell of 18 atoms with no vacuum, and one slip plane in its 20 Å. The learned potential PET-MAD mapped 143 shifts, up to 1.2 Å to either side of the straight path, in each of 3 gaps between atomic planes, and chose the gap. Its lowest route gave the free path's starts. The plane waves faded out smoothly about a cutoff of 360 eV, with Gaussian smearing of 0.2 eV, and energies are taken to zero width. It was relaxed on 9×9×2 k-points, and its energy is on 16×16×2. The DFT code's search for lower electronic states ran on each final structure, and included magnetic ones. PBEsol, RPBE and LDA repeated the highest points as single points on r²SCAN's structures, at 330, 330 and 330 eV. The structures were scaled by 0.995 for PBEsol, 1.011 for RPBE and 0.988 for LDA, which brings the pure host to that functional's own volume. There is no spin–orbit coupling, and no vibration or temperature. Neighbours are listed out to 3.06 Å, or to 1.22 times the nearest one's distance if that is more.", "known_errors": "The energy of slip hasn't been checked against measurements. Cells half as long again moved six curves' tops by 0.3% on average. A search on a wider grid, with about four times the points, found no lower unbroken path for any of 20 curves drawn at random.", "doubts": ["Some of these results are doubtful; see the notes after them."], "geometry_r2SCAN": {"vector_in_the_printed_cells_ang": [-3.527, 0.0, 0.0], "its_length_ang": 3.527, "gap_between_the_atomic_planes_ang": 1.576}, "straight_path": {"highest_energy_mJ_per_m2": {"r2SCAN": 2128, "PBEsol": 2264, "RPBE": 1905, "LDA": 2381}, "agreement": "The methods agree on the sign. They span 476, or 22% of their mean size.", "its_share_of_the_vector": 0.37, "steepest_slope_r2SCAN_GPa": 28.52, "curve_r2SCAN": {"share_of_the_vector": [0.083, 0.167, 0.25, 0.333, 0.37, 0.417, 0.5], "energy_mJ_per_m2": [189, 682, 1363, 2086, 2128, 2127, 2083], "restoring_stress_GPa": [12.28, 20.49, 24.72, 12.94, 1.46, -2.24, 0.0], "expansion_along_the_normal_ang": [0.06, 0.21, 0.4, 0.84, 1.07, 1.17, 1.21], "largest_moment_muB": [0.0, 0.0, 0.0, 0.23, 0.37, 0.17, 0.0], "shortest_distance_across_the_plane_ang": ["Si–Si 2.40", "Si–Si 2.46", "Si–Si 2.53", "Si–Si 2.55", "Si–Si 2.55", "Si–Si 2.60", "Ti–Si 2.59"]}, "at_the_highest_point_r2SCAN": {"on_the_coarser_mesh_mJ_per_m2": 2141, "nearest_inequivalent_atoms": [{"element": "Si", "height_ang": -3.87, "neighbours_ang": "4 Si at 2.508, 2 Ti at 2.631, 2 Ti at 2.699", "bader_charge_e": -0.55, "moment_muB": 0.01}, {"element": "Ti", "height_ang": -1.94, "neighbours_ang": "1 Si at 2.613, 2 Si at 2.622, 2 Si at 2.631, 4 Si at 2.827", "bader_charge_e": 1.3, "moment_muB": 0.37}, {"element": "Si", "height_ang": -0.63, "neighbours_ang": "2 Si at 2.547, 1 Ti at 2.613, 4 Ti at 2.827", "bader_charge_e": -0.68, "moment_muB": 0.12}], "cell_ang": [[3.527, 0.0, 0.0], [0.0, 3.566, 0.0], [0.459, 0.0, 21.341]], "atoms_ang": ["Si 3.527 2.674 0.283", "Ti 1.764 0.891 0.840", "Si 1.764 2.674 2.878", "Si 3.527 0.891 2.884", "Ti 3.527 2.674 4.818", "Si 1.764 0.891 6.123", "Si 0.459 2.674 7.391", "Ti 2.222 0.891 8.696", "Si 2.222 2.674 10.630", "Si 0.459 0.891 10.636", "Ti 0.459 2.674 12.674", "Si 2.222 0.891 13.231", "Si 2.222 2.674 14.820", "Ti 0.459 0.891 15.444", "Si 0.459 2.674 17.421", "Si 2.222 0.891 17.434", "Ti 2.222 2.674 19.411", "Si 0.459 0.891 20.035"]}}, "free_path": "It leapt 1.8 Å sideways between two points, past a ridge that wasn't calculated, so it gives no barrier.", "perfect_crystal_r2SCAN": {"space_group": "Cmcm (63)", "unstrained_cell_to_which_the_indices_refer": {"a_ang": 3.527, "b_ang": 13.513, "c_ang": 3.566, "alpha": 90.0, "beta": 90.0, "gamma": 90.0}, "bulk_modulus_at_fixed_shape_and_sites_GPa": 146, "atoms": [{"element": "Si", "neighbours_ang": "2 Si at 2.380, 4 Ti at 2.580, 2 Ti at 2.806", "bader_charge_e": -0.77}, {"element": "Ti", "neighbours_ang": "4 Si at 2.580, 2 Si at 2.658, 2 Si at 2.664, 2 Si at 2.806", "bader_charge_e": 1.25}, {"element": "Si", "neighbours_ang": "4 Si at 2.508, 2 Ti at 2.658, 2 Ti at 2.664", "bader_charge_e": -0.47}]}, "notes_on_the_results": {"doubts": ["r²SCAN gave atoms moments of up to 0.37 μB, though the host isn't a magnet. It tends to overstate metals' magnetism.", "The straight path has a cusp or a jump between two of its points, so its true top may lie between them."]}, "run_times": ["r²SCAN relaxation of the perfect crystal, in the DFT code (6 atoms): 96 s on 8 vCPUs (AMD EPYC).", "a search of paths of slip on the learned potential PET-MAD (12 atoms): 66 s on 16 vCPUs (AMD EPYC).", "r²SCAN single points of the perfect crystal, in the DFT code (18 atoms): 109 s on 8 vCPUs (AMD EPYC).", "r²SCAN relaxations and single points along a slip, in the DFT code, 5 runs (18 atoms): 153 to 1,435 s each on 16 vCPUs (AMD EPYC).", "PBEsol search for the perfect crystal's volume, in the DFT code (6 atoms): 26 s on 8 vCPUs (AMD EPYC).", "PBEsol single points on r²SCAN's structures, in the DFT code (18 atoms): 86 s on 16 vCPUs (AMD EPYC).", "RPBE search for the perfect crystal's volume, in the DFT code (6 atoms): 33 s on 8 vCPUs (AMD EPYC).", "RPBE single points on r²SCAN's structures, in the DFT code (18 atoms): 96 s on 16 vCPUs (AMD EPYC).", "LDA search for the perfect crystal's volume, in the DFT code (6 atoms): 25 s on 8 vCPUs (AMD EPYC).", "LDA single points on r²SCAN's structures, in the DFT code (18 atoms): 78 s on 16 vCPUs (AMD EPYC)."]}